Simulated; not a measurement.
{"formula": "Sr2(SeO4)F2", "space_group": "C2/c", "property": "elastic stiffness", "method": {"name": "r²SCAN, from the stresses under strains of about 1% with the atoms relaxed, at 0 K", "program": "dft", "known_error": "In our tests of r²SCAN on semiconductors and insulators without moments, the bulk modulus was typically 6% from the measured one (167 crystals), and the shear modulus 4%, mostly too high (57)."}, "notes": ["The constants are the independent ones, in Voigt's notation, with x along a and y in the plane of a and b.", "The first three moduli are a polycrystal's, as Hill's means of Reuss's and Voigt's bounds, and they give the sound speeds and the Debye temperature. The hydrostatic bulk modulus is a single crystal's, in the limit of zero pressure. The minimum conductivity is Cahill's estimate of what vibrations alone would carry in the same solid fully disordered, at high temperature, and isn't the crystal's.", "An elastically stable crystal can still have unstable vibrations.", "The remaining notes are on the crystal's structure and ground state.", "The gap in r²SCAN is typically 20 to 30% too narrow, by our tests."], "caution": "Some of these results are doubtful; see the notes after them.", "values": {"bulk_modulus_GPa": 69.1, "shear_modulus_GPa": 21.7, "young_modulus_GPa": 58.9, "poisson_ratio": 0.36, "elastically_stable": true, "elastic_constants_GPa": {"C11": 91.1, "C12": 61.6, "C13": 45.8, "C22": 107, "C23": 48.9, "C33": 114, "C44": 39.7, "C55": 23.3, "C66": 26.1, "C15": -17.7, "C25": 10.6, "C35": 11.6, "C46": 9.3}, "density_g_per_cm3": 4.53, "hydrostatic_bulk_modulus_GPa": 68.8, "bulk_modulus_bounds_GPa": [68.8, 69.4], "shear_modulus_bounds_GPa": [15.2, 28.2], "universal_anisotropy_index": 4.3, "bulk_over_shear_modulus": 3.19, "young_moduli_along_x_y_z_GPa": [23.2, 38.9, 69.4], "linear_compressibilities_along_x_y_z_per_TPa": [6.83, 3.23, 4.48], "longitudinal_sound_speed_km_per_s": 4.65, "transverse_sound_speed_km_per_s": 2.19, "mean_sound_speed_km_per_s": 2.46, "debye_temperature_K": 301, "minimum_lattice_thermal_conductivity_W_per_m_K": 0.84}, "structure": {"cell": {"a": 13.871, "b": 4.566, "c": 8.744, "beta": 109.37}, "sites": [["Sr", "8f", 0.1635, 0.0221, 0.0796], ["Se", "4e", 0, 0.4562, 0.25], ["O", "8f", 0.0017, 0.2407, 0.4024], ["O", "8f", 0.1041, 0.343, 0.8021], ["F", "8f", 0.2452, 0.463, 0.6229]], "relaxed_in": "r²SCAN", "starting_structure": "a guess, made by putting other elements into another crystal's structure, and relaxing or resizing it with learned potentials"}, "ground_state": {"method": "r²SCAN", "program": "dft", "energy_above_hull_meV_per_atom": 2, "magnetic_order": "none"}, "notes_on_the_results": {"notes": ["The crystal is so anisotropic that its polycrystal's shear modulus, and what follows from that, is only a rough guide."]}, "run_times": {"this_property": ["r²SCAN relaxation in a fixed cell for the elastic constants, 9 runs (18 atoms, 100 k-points): from 7 s (1 step) to 31 s (5 steps) on 16 vCPUs (AMD EPYC), summing to 3.1 min."]}}